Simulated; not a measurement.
{"reaction": "Ti(NH2)2F2 + NH3 → Ti(NH2)3F + HF", "what": "Protolysis in the gas: the NH2 of NH3 takes the place of F on Ti, and that leaves with its H.", "about": "One reaction of two uncharged molecules in the gas. The first is a precursor for atomic layer or chemical vapour deposition, a fragment of one or the product of its earlier exchanges, and the other a co-reactant, etchant, by-product or radical that it may meet. Such reactions run where doses overlap, and are only analogues of those on a surface. The reaction was listed by rule, so the same pair may react faster in another way, and its molecules may never have been made. Each is taken as a monomer, though some, such as BH3 and many of Al's, dimerise. Formulas show which atoms are joined, and no multiple bonds.", "method": {"program": "PySCF 2.15.1, in Gaussian basis sets with density fitting. Elements beyond Kr have scalar-relativistic core potentials, and lighter ones no relativity.", "search": "The learned potential OrbMol-v2 searched each molecule's shapes, conformers and spins. It sought the path from random guesses with the bonds half made, and by drawing the free molecules together, and followed each saddle down on both sides. Isomers of one complex are taken to interconvert freely.", "structures": "The lowest few forms of each molecule and the lowest path's saddles were relaxed in ωB97X-D3(BJ), in def2-TZVP with def2-SVP on C and H. So were that path's intermediates, and the reactants' complex and the deepest one where the potential binds them by over 34 kJ/mol, in one whole spin. That functional also gave the harmonic vibrations (by finite differences), the dipoles, the Mayer bond orders and the Hirshfeld charges, whose free atoms are spherical, spin-restricted Hartree–Fock ones.", "energies": "Single points on those structures in def2-TZVPD, with no counterpoise correction. ωB97M-V is the main method, and each molecule has the spin that is lowest in it. Open shells are unrestricted, and so is a singlet saddle, pair's complex or molecule with a partly filled d shell, where ωB97X-D3(BJ) finds that lower. Those states were tested for stability only in that functional, from which the others start. The d⁰ molecules of Cr, Ru and Os were tested too, unless a doubt says otherwise, but are taken as open shells only where all four functionals prefer that by 8 kJ/mol or more, since exact exchange favours it. Other singlet molecules are restricted and untested. r²SCAN has no exact exchange, and usually puts barriers too low. Spin–orbit coupling is left out, but for the levels of free O, OH and halogen atoms, which are from separate first-order PBE0 runs in our DFT code.", "CCSD(T)": "On restricted Hartree–Fock orbitals with a frozen core, in def2-TZVPP, plus MP2's change on going to def2-QZVPP. It isn't extrapolated to a complete basis. Transition metals' outer s and p shells, and the d shells of Ga to Br and In to I, are correlated in these valence bases with no counterpoise correction, which overbinds their saddles and complexes (by up to 26 kJ/mol, or 39%, in a few tests in MP2).", "thermal_terms": "Ideal gases at 1 bar, of rigid rotors with unscaled harmonic vibrations, each in one conformer. The entropy of modes under about 100 cm⁻¹ is damped by Grimme's formula. All the methods share these terms.", "rates": "Transition-state theory from the free reactants over each saddle, with Eckart's tunnelling. That is in series with their meeting, as hard spheres 5 Å across, and with the products' parting, by detailed balance with such a meeting (or for a single product, with its falling apart at kT/h). They're forward rates, in the limit of high pressure, with any complex in a steady state. An error of 10 kJ/mol changes one eightfold at 300 °C. The shared entropies' error can be tenfold too, and isn't in the spread."}, "known_errors": ["Against measurements on small molecules, ωB97M-V missed three of our five marks. Its reaction enthalpies are off by 7 kJ/mol on average (8%) in 27 cases with no transition metal, which passed, and by 20 (24%) in 14 with one, which missed. Its 16 rates of abstraction are off threefold on average, which passed. Its 12 other rates are off twentyfold, and their changes between like cases by 106%, which missed. The worst are its only two of transition metals: Ti(NMe2)4 with NH3 is ten million times too slow, for no known reason, and Fe(CO)4 with H2, which changes spin, 20,000 times too fast. Its 20 activation energies are off by 7 kJ/mol (42%), which missed. In that order CCSD(T), which lacks that Ti case, is off by 6%, 16%, elevenfold, eightfold and 21%. Four more cases have no calculated rate. Nearly all the rates are of silanes and germanes, and none is of Mo, W, Ru, Rh or Ir, nor of an exchange between centres, a silylation, an addition to an oxo or a transfer of O.", "In 47 random cases with a rate, most of them small, a separate search from other random starts gave one over ten times higher in 1 (2%), by 300,000 times, and over ten times lower in 2.", "DFT refines only the potential's lowest saddle for a stage, unless that fails. "], "molecules": {"Ti(NH2)2F2": {"spin": "singlet", "reacting_bonds": ["Ti–F 1.77 Å, order 0.92"], "dipole_D": 3.05, "symmetry_number": 1}, "NH3": {"spin": "singlet", "reacting_bonds": ["H–N 1.01 Å, order 1.00"], "dipole_D": 1.7, "symmetry_number": 3}, "Ti(NH2)3F": {"spin": "singlet", "reacting_bonds": ["Ti–N 1.88 Å, order 1.13"], "dipole_D": 2.22, "symmetry_number": 3}, "HF": {"spin": "singlet", "reacting_bonds": ["H–F 0.93 Å, order 0.97"], "dipole_D": 1.9, "symmetry_number": 1}}, "reaction_enthalpy_at_298_K_kJ_mol": {"ωB97M-V": 104.0, "PW6B95-D3(BJ)": 104.9, "PBE0-D3(BJ)": 102.5, "r²SCAN-D4": 111.2, "CCSD(T)": 94.4, "range": "16.8 kJ/mol, 16% of their mean size", "signs": "agree"}, "of_which_zero_point_kJ_mol": -5.3, "reaction_entropy_at_298_K_J_mol_K": -12.1, "ωB97M-V_reaction_free_energy_at_1_bar_kJ_mol": {"100 °C": 108.3, "200 °C": 108.9, "300 °C": 109.2, "400 °C": 109.3}, "paths": [{"whole_spin": "singlet", "tries": 76, "path": "The lowest found. A lower one may exist.", "stages": [{"no_barrier": "On the potential the free products can fall together into the reactants' complex with no barrier. ωB97X-D3(BJ) single points at 18 places on that approach, from +0 to -180 kJ/mol over those molecules in their lowest spins, show none over 4 kJ/mol, though one between two of them wouldn't show, and that functional and basis tend to bind more than ωB97M-V does."}], "lowest_complexes_found": [{"what": "the reactants' complex", "enthalpy_over_the_free_reactants_at_298_K_kJ_mol": {"ωB97M-V": -51.7, "PW6B95-D3(BJ)": -48.2, "PBE0-D3(BJ)": -48.0, "r²SCAN-D4": -51.8, "range": "3.8 kJ/mol, 8% of their mean size", "signs": "agree"}, "entropy_at_298_K_J_mol_K": -151.3, "parting": ["Ti–F 1.82 Å, order 0.85", "H–N 1.01 Å, order 0.96"], "forming": ["Ti–N 2.25 Å, order 0.41", "H–F 2.47 Å, order 0.00"], "charge_on_the_first_reactants_atoms_e": -0.29}]}], "rates": {"no_saddle": "The methods enter only by the reaction's free energy, so their agreement says nothing of the rate's error.", "°C": [100, 200, 300, 400], "log10_rate_constant_cm3_per_molecule_and_s": {"ωB97M-V": [-24.4, -21.2, -19.1, -17.6], "PW6B95-D3(BJ)": [-24.6, -21.3, -19.2, -17.7], "PBE0-D3(BJ)": [-24.2, -21.1, -19.0, -17.5], "r²SCAN-D4": [-25.4, -22.0, -19.8, -18.2], "CCSD(T)": [-23.1, -20.2, -18.3, -16.9], "range": [2.3, 1.8, 1.5, 1.3]}, "ωB97M-V_log10_chance_per_collision": [-15.2, -12.1, -10.0, -8.5], "ωB97M-V_limited_at_300_°C_by": "the products' parting, so this is only a ceiling, and the need to line up can make the real rate far lower"}, "run_times": ["search over shapes, conformers and spins, with the learned potential OrbMol-v2, 4 runs (2 to 11 atoms): 12 to 37 s each on 4 vCPUs (AMD EPYC, Intel Xeon).", "ωB97X-D3(BJ) relaxations and vibrations, and single points in four functionals, in PySCF, 2 runs (9 to 11 atoms): 314 to 472 s each on 8 vCPUs (AMD EPYC).", "ωB97X-D3(BJ) relaxations and vibrations, and single points in four functionals, in PySCF, 2 runs (2 to 4 atoms): 10 to 16 s each on 4 vCPUs (AMD EPYC).", "search for a reaction's path, with the learned potential OrbMol-v2 (13 atoms): 170 s on 16 vCPUs (Intel Xeon).", "ωB97X-D3(BJ) single points along a path, in PySCF (13 atoms): 185 s on 8 vCPUs (Intel Xeon).", "ωB97X-D3(BJ) relaxation of a complex, its vibrations, and single points in four functionals, in PySCF (13 atoms): 666 s on 8 vCPUs (AMD EPYC).", "CCSD(T) in a triple-zeta basis, and MP2 in that and a quadruple-zeta one, in PySCF (9 atoms): 525 s on 8 vCPUs (AMD EPYC).", "CCSD(T) in a triple-zeta basis, and MP2 in that and a quadruple-zeta one, in PySCF, 2 runs (2 to 4 atoms): 4 to 8 s each on 4 vCPUs (AMD EPYC).", "CCSD(T) in a triple-zeta basis, and MP2 in that and a quadruple-zeta one, in PySCF (11 atoms): 622 s on 16 vCPUs (Intel Xeon)."]}